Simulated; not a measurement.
{"formula": "Au2ScO4", "space_group": "C2/c", "property": "orbital make-up of the electronic states", "method": {"name": "r²SCAN, with Löwdin's projections of the states", "program": "our DFT code", "known_error": "In our tests on 61 crystals, our DFT code and VASP agreed within 0.05 eV on a centre and 1 point on a share nine times in ten, but another choice of orbitals often changes a share by 10 to 60% of itself, and typically moves a centre by 0.1 eV, or by 0.3 for an early metal's d and 0.7 for a metal's p."}, "notes": ["Our DFT code projects the states on free atoms' orbitals, made orthogonal by Löwdin's method, and our own script averages over energy, so counts and shares are approximate.", "A shell's centre is the mean energy of the middle 80% of its filled states, over all its element's atoms, and its marks are the means around their 10% and 90% points. Its count includes its share of the bonds, so a formally empty shell has one too.", "What a shell has below the lowest energy that is counted, as in the 2s bands of N, O and F, is left out, so its count can be short.", "Energies are from the valence-band top, and states are counted down to −12 eV. A shell may have gaps between its marks, so its centre is a mean and needn't be a level. Weight in a distant band can pull a mark far out, and the centre too.", "The shares of the highest filled and the lowest empty state are means over any states that are degenerate with them. Those within 0.3 eV can differ, since a flatter band nearby can outweigh that state.", "The rest of the states lies in shells that aren't named, such as most elements' outer s, or in no orbital, as between the atoms. Most metals' empty p shells aren't projected on, so their neighbours' counts and shares take in part of that weight.", "The d shell of Sc is wide enough to take in part of the neighbours' states, so its weight in the filled states can be too high.", "These states are calculated without spin–orbit coupling, which would split Au 5d.", "The remaining notes are on the crystal's structure and ground state.", "r²SCAN can choose the wrong magnetic order, or give one to a crystal that really has none."], "caution": "The crystal's structure or ground state is in some doubt; see the notes after the results.", "values": {"filled_shells": {"Au 5d": {"electrons_per_atom": 9.0, "centre_eV": -4.73, "lower_mark_eV": -7.4, "upper_mark_eV": -2.1}, "Sc 3d": {"electrons_per_atom": 1.1, "centre_eV": -4.29, "lower_mark_eV": -7.4, "upper_mark_eV": -2.0}, "O 2p": {"electrons_per_atom": 4.9, "centre_eV": -4.38, "lower_mark_eV": -7.4, "upper_mark_eV": -2.1}}, "shares_within_0.3_eV_of_the_valence_band_top_percent": {"O 2p": 51, "Au 5d": 40, "Sc 3d": 4, "the rest": 5}, "shares_within_0.3_eV_of_the_conduction_band_bottom_percent": {"Au 5d": 43, "O 2p": 43, "Sc 3d": 8, "the rest": 7}, "shares_of_the_highest_filled_state_percent": {"O 2p": 54, "Au 5d": 38, "Sc 3d": 4, "the rest": 4}, "shares_of_the_lowest_empty_state_percent": {"Au 5d": 45, "O 2p": 40, "Sc 3d": 8, "the rest": 8}}, "structure": {"cell": {"a": 8.04, "b": 9.795, "c": 5.752, "beta": 132.81}, "sites": [["Au", "4a", 0, 0, 0], ["Au", "4c", 0.25, 0.25, 0], ["Sc", "4e", 0, 0.3741, 0.25], ["O", "8f", 0.1666, 0.4281, 0.0788], ["O", "8f", 0.1848, 0.184, 0.2613]], "relaxed_in": "r²SCAN", "starting_structure": "a guess, made by putting other elements into another crystal's structure, and relaxing or resizing it with learned potentials"}, "ground_state": {"method": "r²SCAN", "program": "our DFT code", "energy_above_hull_meV_per_atom": 131, "magnetic_order": "antiferromagnetic"}, "notes_on_the_results": {"notes": ["The remaining notes are on the crystal's structure and ground state.", "Without a U, the gap in r²SCAN of a compound with moments on an open d shell can be several times too narrow."]}, "run_times": {"this_property": ["Our DFT code, r²SCAN single point with density of states (28 atoms, 75 k-points, 600-point k-mesh for the density of states, spin-polarised): 3.6 min on 16 vCPUs (Intel Xeon)."]}}